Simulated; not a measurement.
{"film": "amorphous In–Ga–Zn oxide (In:Ga:Zn = 4:2:3)", "defect": "two H in an oxygen vacancy", "series": "Pairs of H in oxygen vacancies in amorphous In–Ga–Zn oxide (In:Ga:Zn = 4:2:3), from site to site", "method": "Plane-wave PAW DFT in our DFT code, at the one k-point (¼, ¼, ¼) and at the film's own fixed lattice. r²SCAN found the structures, with the middle of a smooth cutoff at 330 eV in the searches and then at 540 eV. HSE06, DD-PBE0 and HISS are single points at those structures, at 510 eV. DD-PBE0 has 1/ε∞ = 0.267 of exact exchange, by the film's calculated ε∞, and HISS is a double range-separated hybrid. An even number of electrons was relaxed without spin, and then tested for a lower magnetic state in r²SCAN, but in the hybrids only at saddles with a narrow gap. \"HSE06, relaxed\" is no single point, but has each structure converged again in HSE06. At each charge DFT relaxed starting structures about the site, and for a full shell that stayed there a learned potential proposed more. The lowest form at the site was taken, which needn't be the lowest in the cell. Where hops were searched, it then settled, step by step, into any lower minimum that it reaches with its electrons kept, either over less than 0.2 eV or, if that minimum is no hop away, by a way no higher than its lowest hop. Values are for the settled form unless they say otherwise. At charge 0 only forms with both H on metals were searched, and others may lie lower. At +2, which was searched less widely, the pair is H₂, or one H on metal with a hydroxyl near it. A hop moves an O or H by over 1.5 Å to another site, or changes what an H is bonded to. It keeps any trapped electrons at every minimum and saddle on its way, and in r²SCAN has a barrier back of at least 0.15 eV. Its barrier is r²SCAN's highest saddle over the start, with no zero-point energy or correction for images. Where it has several, those within 0.1 eV of that one were tested too, and some lower ones, as where its prefactor is large. Its rate adds the waiting time over any of them that lengthens the wait by a quarter or more in some method. An untested one may still be the slowest. A rate is along that one way, and counts no time in any minimum but the start. A hop's end may fall further. A single hop may be undone, so these aren't the activation energies of diffusion. Climbing-image nudged elastic bands (NEBs) ran towards the likeliest neighbouring minima. A saddle was sought at each hump, and any that converged was relaxed down both sides, until saddles, or NEBs with no hump, joined the two ends, or a few rounds had run. The lowest hops found are given, with each sort of end in turn. Rates are from harmonic transition-state theory with quantum modes and no thermal expansion, times Skodje and Truhlar's tunnelling factor for a parabolic barrier. A prefactor is one saddle's rate divided by exp(−barrier/kT), so it includes the zero-point energy, which the barrier leaves out. Every method's rate has r²SCAN's prefactor, in which any other mode within 15 cm⁻¹ of zero counts as 15. The modes are the whole cell's, at the lower cutoff. Structures and charges are r²SCAN's. In, Ga and Zn count as bonded to O within 2.65, 2.35 and 2.5 Å, and to H within 2.45, 2.2 and 2.25. A bond to O is broken or made if it passes that by 0.15 Å on both sides. Coordinates are in Å from the O, the vacant site, the H or the middle of two H.", "film's_making": "The film is modelled by 6 cubic, periodic and stoichiometric cells of 168 atoms, with no surface and no hydrogen of their own. A learned potential cooled each from a melt, at 10 K/ps from 1,900 to 700 K, at no pressure. 2 more of this film's cells were dropped for beginning to crystallise. r²SCAN relaxed the cells to zero pressure, though a cube keeps a shear stress of about 1 GPa, and aged them: it put a vacancy (neutral, and +2) or a proton at each O, or a hydride beside each metal atom, relaxed, undid that and relaxed again, and kept any form that was over 0.04 eV lower with no O–O or metal–metal bond. A wider search can still find lower ones. A sputtered or ALD film isn't made so, and its structure may differ.", "known_errors": "At 34 sites r²SCAN's search was repeated with twice the effort and another seed. Of their 50 lowest barriers, 37 stayed within 0.05 eV. The rest moved by a median of 24%, and three several-fold, mostly as the defect began in another form. At the full cutoff and with opposite finite differences, 12 hops' r²SCAN prefactors moved by 0.08 of a decade (root mean square; 20%), but the harmonic approximation itself wasn't tested. Converged again in cells eight times as large, in r²SCAN at the lower cutoff, 61 barriers moved by 0.10 eV (root mean square; 12% of their mean), and most where the defect rearranges the film widely. Nine more had saddles whose filled level lay over r²SCAN's conduction edge or within 0.3 eV of it, and at least four of those ionised. Even with their electrons kept at the defect, the nine fell by 25% on average (17% in HSE06 at those structures), and two by over 75%. At the same structures, 31 r²SCAN barriers differed in VASP by 0.05 eV (root mean square; 6%). Against the RPA at the same structures, 36 barriers of defects with H were on average 12% lower in r²SCAN, and 7 to 8% in HSE06 and DD-PBE0, while HISS's scattered by 12%. For 24 of bare vacancies, the root mean square difference was 5% in HSE06 and DD-PBE0, 10% in r²SCAN and 14% in HISS.", "lab_check": "We found no measured barrier or rate that is known to be this defect's, so these values are unchecked. Models of films' anneals and transistors' drift that were built on like calculations have missed their tests against measurements.", "cell": {"atoms": "In32 Ga16 Zn24 O96", "side_Å": 12.93, "film's_density_g/cm³": 6.04}, "site": "cell 2, site 113 (In3), an O that was chosen at random, apart from its cell's others", "charges": [{"charge": "0", "start": {"vacant_O_site_in_the_perfect_film": {"its_metals_(and_how_many_O_each_has)": "In at 2.05 Å (5 O), In at 2.10 Å (5 O), In at 2.11 Å (6 O)", "Bader_charge_e": -1.29, "electron's_potential_energy_over_the_mean_at_O_eV": 0.27}, "hydrogen_is": "two H on metals", "hydrogen": [{"nearest_O_Å": 2.499, "its_metals": "In at 1.77 Å (4 O), In at 1.86 Å (4 O)", "other_H_Å": 2.211, "Bader_charge_e": -0.43}, {"nearest_O_Å": 2.496, "its_metals": "In at 1.78 Å (5 O), In at 2.07 Å (4 O), In at 2.35 Å (6 O)", "other_H_Å": 2.211, "Bader_charge_e": -0.47}]}, "search": "31 relaxations at neighbouring places, 22 NEBs and 33 saddles", "ionising": "It can give electrons to the conduction band, as it becomes H₂. In r²SCAN the lowest such way found has its top 1.28 eV over the start. That is only an upper bound, and has no rate, since the band lies well over its true edge at this k-point.", "hops": [{"hop": "from two H on metals to one H on metal and a hydroxyl", "saddles_on_the_way": 2, "H_moves_Å": [1.54, 0.09], "film's_change": {"furthest_move": "O by 0.57 Å", "move_over_0.5_Å": "1 O", "bonds_broken": "1 In–O"}, "saddle": {"its_unstable_mode_moves_most": "H", "hydrogen": [{"nearest_O_Å": 1.434, "next_O_Å": 3.09, "between_those_O_Å": 3.14, "nearest_O's_metals": "Ga at 1.83 Å (4 O), Zn at 1.95 Å (4 O), In at 2.31 Å (6 O)", "its_metals": "In at 1.86 Å (3 O)", "other_H_Å": 2.715, "Bader_charge_e": 0.01}, {"nearest_O_Å": 2.696, "its_metals": "In at 1.84 Å (5 O), In at 1.90 Å (4 O)", "other_H_Å": 2.715, "Bader_charge_e": -0.47}], "atoms_within_3.5_Å_of_the_moving_H_xyz": "H 0.00 0.00 0.00; O -1.38 0.03 -0.37; In 1.52 -0.82 0.69; Zn -1.22 -1.41 -1.68; Ga -2.21 0.42 1.21; In 1.18 2.25 -0.89; H 1.78 0.76 -1.90; O -1.37 0.15 2.77; O 0.32 3.01 0.80; O 1.27 -0.98 2.79; O 1.20 -2.98 0.25; O -0.55 2.39 -2.14; In -2.43 1.67 -1.62; O 0.02 -1.47 -3.14; O -2.65 2.16 0.66", "imaginary_wavenumber_cm⁻¹": 838}, "end": {"hydrogen_is": "one H on metal and a hydroxyl", "hydrogen": [{"nearest_O_Å": 0.985, "next_O_Å": 2.87, "between_those_O_Å": 2.88, "nearest_O's_metals": "Ga at 1.85 Å (4 O), Zn at 2.02 Å (4 O)", "other_H_Å": 3.399, "Bader_charge_e": 0.51}, {"nearest_O_Å": 2.459, "its_metals": "In at 1.77 Å (5 O), In at 2.00 Å (4 O), In at 2.40 Å (6 O)", "other_H_Å": 3.399, "Bader_charge_e": -0.47}], "trapped_electrons": {"of_the_highest_filled_level": "In with 3 O has 20% (and gains 0.74 e), In with 4 O has 10% (and gains 0.40 e)", "closest_of_those_metals": "In–In at 2.94 Å, against 3.44 in the perfect film"}}, "end_over_the_start_eV": {"r²SCAN": 0.1, "HSE06": -0.08, "DD-PBE0": -0.07, "HISS": -0.05, "HSE06, relaxed": -0.1}, "barrier_eV": {"r²SCAN": 0.65, "HSE06": 0.61, "DD-PBE0": 0.62, "HISS": 0.72, "HSE06, relaxed": 0.62}, "barrier's_range_across_methods": {"eV": 0.11, "percent_of_their_mean": 17}, "repeats": [{"method": "Exact exchange with RPA correlation in our DFT code, on r²SCAN's orbitals, with a screening cutoff of 200 eV and at the same k-point and structures. The program warns of so coarse a mesh, but in one InGaZnO₄ cell a 2×2×2 one moved a level and two barriers by under 0.01 eV (about 1% of a barrier).", "barrier_eV": 0.72}, {"method": "r²SCAN in VASP 6.6.1, with its usual PAW potentials (In_d, Ga_d, Zn, O and H), at 600 eV and at the same k-point and structures. Where a filled level lies within 0.5 eV of the conduction edge, the lower of a singlet and a triplet is taken. A charged cell's PBEsol start warns of BRMIX, as it begins from neutral atoms.", "barrier_eV": 0.67}], "zero-point_change_eV": -0.06, "rates": {"100 °C": {"prefactor_THz": 37.0, "log10_of_the_rate_per_second": {"r²SCAN": 4.8, "HSE06": 5.4, "DD-PBE0": 5.2, "HISS": 3.9, "HSE06, relaxed": 5.1}, "range_in_decades": 1.5, "H's_rate_over_D's": 2.8}, "250 °C": {"prefactor_THz": 18.0, "log10_of_the_rate_per_second": {"r²SCAN": 7.0, "HSE06": 7.4, "DD-PBE0": 7.3, "HISS": 6.4, "HSE06, relaxed": 7.2}, "range_in_decades": 1.1, "H's_rate_over_D's": 2.0}, "400 °C": {"prefactor_THz": 13.0, "log10_of_the_rate_per_second": {"r²SCAN": 8.3, "HSE06": 8.6, "DD-PBE0": 8.5, "HISS": 7.7, "HSE06, relaxed": 8.4}, "range_in_decades": 0.8, "H's_rate_over_D's": 1.7}}}, {"hop": "H moves among the metals", "saddles_on_the_way": 3, "H_moves_Å": [2.5, 0.82], "film's_change": {"furthest_move": "O by 1.43 Å", "move_over_0.5_Å": "5 O, 1 Zn, 1 In and 1 Ga", "bonds_broken": "2 In–O, 1 Ga–O and 1 Zn–O", "bonds_made": "2 In–O, 1 Ga–O and 2 Zn–O"}, "saddle": {"its_unstable_mode_moves_most": "O", "hydrogen": [{"nearest_O_Å": 2.325, "its_metals": "In at 1.71 Å (3 O), Zn at 2.03 Å (4 O)", "other_H_Å": 2.651, "Bader_charge_e": -0.32}, {"nearest_O_Å": 2.758, "its_metals": "In at 1.87 Å (4 O), In at 1.94 Å (5 O)", "other_H_Å": 2.651, "Bader_charge_e": -0.45}], "moving_O's_metals": "Ga at 1.81 Å (4 O), Ga at 1.83 Å (5 O)", "atoms_within_3.5_Å_of_the_moving_O_xyz": "O 0.00 0.00 0.00; Ga 1.19 0.05 -1.37; Ga 0.34 -0.31 1.77; O -1.50 -1.51 1.55; H -0.68 2.60 -0.08; In 0.70 2.47 0.94; Zn -1.13 -2.56 -0.09; O 1.99 0.91 1.78; O 2.62 -0.98 -0.65; Zn -2.79 -0.13 0.92; O 1.64 1.84 -1.72; O -2.87 0.76 -0.77; O 1.00 -1.91 2.24; O 0.59 -0.60 -3.00; O -0.35 0.54 3.24", "imaginary_wavenumber_cm⁻¹": 113}, "end": {"hydrogen_is": "two H on metals", "hydrogen": [{"nearest_O_Å": 2.589, "its_metals": "In at 1.73 Å (3 O)", "other_H_Å": 3.208, "Bader_charge_e": -0.33}, {"nearest_O_Å": 2.724, "its_metals": "In at 1.88 Å (4 O), In at 1.97 Å (5 O)", "other_H_Å": 3.208, "Bader_charge_e": -0.46}]}, "end_over_the_start_eV": {"r²SCAN": 0.49, "HSE06": 0.43, "DD-PBE0": 0.42, "HISS": 0.42}, "barrier_eV": {"r²SCAN": 0.66, "HSE06": 0.58, "DD-PBE0": 0.57, "HISS": 0.51, "HSE06, relaxed": 0.57}, "barrier's_range_across_methods": {"eV": 0.16, "percent_of_their_mean": 27}, "zero-point_change_eV": -0.01, "rates": {"100 °C": {"prefactor_THz": 9.0, "log10_of_the_rate_per_second": {"r²SCAN": 4.0, "HSE06": 5.1, "DD-PBE0": 5.2, "HISS": 6.1, "HSE06, relaxed": 5.2}, "range_in_decades": 2.1, "H's_rate_over_D's": 1.3}, "250 °C": {"prefactor_THz": 8.7, "log10_of_the_rate_per_second": {"r²SCAN": 6.5, "HSE06": 7.3, "DD-PBE0": 7.4, "HISS": 8.1, "HSE06, relaxed": 7.4}, "range_in_decades": 1.5, "H's_rate_over_D's": 1.2}, "400 °C": {"prefactor_THz": 8.5, "log10_of_the_rate_per_second": {"r²SCAN": 8.0, "HSE06": 8.6, "DD-PBE0": 8.7, "HISS": 9.1, "HSE06, relaxed": 8.6}, "range_in_decades": 1.2, "H's_rate_over_D's": 1.1}}, "notes": ["At the end, relaxing in HSE06 led to another structure, with a move of 0.6 Å, so that has no value."]}, {"hop": "from two H on metals to H₂", "saddles_on_the_way": 1, "H_moves_Å": [1.86, 0.44], "film's_change": {"furthest_move": "In by 0.73 Å", "move_over_0.5_Å": "2 In and 1 O", "bonds_broken": "1 In–O and 1 Ga–O", "bonds_made": "1 In–O"}, "saddle": {"its_unstable_mode_moves_most": "H", "hydrogen": [{"nearest_O_Å": 2.586, "its_metals": "In at 1.98 Å (4 O), In at 2.21 Å (4 O), In at 2.39 Å (5 O)", "other_H_Å": 0.909, "Bader_charge_e": -0.05}, {"nearest_O_Å": 2.521, "its_metals": "In at 1.85 Å (5 O), In at 2.37 Å (4 O)", "other_H_Å": 0.909, "Bader_charge_e": -0.28}], "atoms_within_3.5_Å_of_the_moving_H_xyz": "H 0.00 0.00 0.00; H 0.39 0.22 -0.79; In -0.58 1.75 0.73; In -0.39 -1.06 1.90; In 0.12 -0.99 -2.17; O 1.02 -2.30 -0.62; O 1.53 2.21 0.67; O 1.80 -0.87 1.94; Ga 2.39 -1.50 0.34; O -2.23 1.69 -0.71; O 0.09 2.74 -1.34; O -1.75 -1.83 -1.76; In 2.24 1.77 -1.29; O 3.07 -0.23 -0.78; O 1.75 0.21 -2.91; O -2.66 -1.22 1.75; Zn -2.80 -1.96 -0.05; O -1.52 0.47 -3.07", "imaginary_wavenumber_cm⁻¹": 288}, "end": {"hydrogen_is": "H₂", "hydrogen": [{"nearest_O_Å": 2.535, "its_metals": "In at 2.16 Å (5 O), In at 2.18 Å (3 O)", "other_H_Å": 0.767, "Bader_charge_e": -0.04}, {"nearest_O_Å": 2.135, "its_metals": "In at 2.11 Å (5 O), In at 2.36 Å (6 O)", "other_H_Å": 0.767, "Bader_charge_e": -0.02}], "trapped_electrons": {"of_the_highest_filled_level": "In with 3 O has 19% (and gains 0.70 e), In with 4 O has 13% (and gains 0.43 e)", "closest_of_those_metals": "In–In at 2.77 Å, against 3.44 in the perfect film"}}, "end_over_the_start_eV": {"r²SCAN": 0.98, "HSE06": 0.99, "DD-PBE0": 1.01, "HISS": 1.08, "HSE06, relaxed": 0.99}, "barrier_eV": {"r²SCAN": 1.19, "HSE06": 1.29, "DD-PBE0": 1.33, "HISS": 1.51, "HSE06, relaxed": 1.3}, "barrier's_range_across_methods": {"eV": 0.32, "percent_of_their_mean": 24}, "zero-point_change_eV": -0.04, "rates": {"100 °C": {"prefactor_THz": 33.0, "log10_of_the_rate_per_second": {"HSE06": -3.9, "DD-PBE0": -4.5, "HISS": -6.9, "HSE06, relaxed": -4.0}, "range_in_decades": 3.0, "H's_rate_over_D's": 1.2}, "250 °C": {"prefactor_THz": 29.0, "log10_of_the_rate_per_second": {"HSE06": 1.0, "DD-PBE0": 0.6, "HISS": -1.1, "HSE06, relaxed": 1.0}, "range_in_decades": 2.1, "H's_rate_over_D's": 1.2}, "400 °C": {"prefactor_THz": 27.0, "log10_of_the_rate_per_second": {"HSE06": 3.8, "DD-PBE0": 3.5, "HISS": 2.1, "HSE06, relaxed": 3.7}, "range_in_decades": 1.6, "H's_rate_over_D's": 1.2}}, "notes": ["At the saddle, in r²SCAN, the highest filled level lies over the conduction edge or within 0.3 eV of it, so in a larger cell the band may take its electrons."]}]}], "note_on_the_runs": "A run of rough relaxations has up to four, with the time of all and the steps of the longest.", "run_times": ["rough r²SCAN relaxations of a search, in our DFT code, 8 runs (169 atoms): 338 to 597 s each on 8 vCPUs (AMD EPYC).", "rough r²SCAN bands, with their saddles and descents, in our DFT code, 22 runs (169 atoms): 101 to 2,651 s each on 8 vCPUs (AMD EPYC).", "r²SCAN saddle search and single point, in our DFT code, 4 runs (169 atoms): 237 to 678 s each on 8 vCPUs (AMD EPYC).", "single points in HSE06, DD-PBE0, HISS, with the search for lower states, in our DFT code, 6 runs (169 atoms): 40 to 103 s each on one H200.", "HSE06 saddle search and single point, in our DFT code, 3 runs (169 atoms): 29 to 38 s each on one H200.", "r²SCAN relaxation and single point, in our DFT code, 3 runs (169 atoms): 222 to 257 s each on 8 vCPUs (AMD EPYC, Intel Xeon).", "HSE06 relaxation and single point, in our DFT code, 3 runs (169 atoms): 23 to 36 s each on one H200.", "the whole cell's rough r²SCAN force constants, by finite differences, in our DFT code, 4 runs (169 atoms): 180 to 220 s each on one H200.", "single point with r²SCAN, then the RPA, in our DFT code (169 atoms): 89 s on one H200.", "single point with r²SCAN, then the RPA, in our DFT code (169 atoms): 102 s on one H100.", "the whole cell's rough r²SCAN force constants, by finite differences, in our DFT code (169 atoms): 187 s on one H100.", "single points in r²SCAN, HSE06, DD-PBE0, HISS, with the search for lower states, in our DFT code, 2 runs (169 atoms): 45 to 47 s each on one H100."]}